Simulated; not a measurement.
{"formula": "Sc6BTe5", "space_group": "C2/m", "property": "orbital make-up of the electronic states", "method": {"name": "r²SCAN, with Löwdin's projections of the states", "program": "our DFT code", "known_error": "In our tests on 61 crystals, our DFT code and VASP agreed within 0.05 eV on a centre and 1 point on a share nine times in ten, but another choice of orbitals often changes a share by 10 to 60% of itself, and typically moves a centre by 0.1 eV, or by 0.3 for an early metal's d and 0.7 for a metal's p."}, "notes": ["Our DFT code projects the states on free atoms' orbitals, made orthogonal by Löwdin's method, and our own script averages over energy, so counts and shares are approximate.", "A shell's centre is the mean energy of the middle 80% of its filled states, over all its element's atoms, and its marks are the means around their 10% and 90% points. Its count includes its share of the bonds, so a formally empty shell has one too.", "Energies are from the Fermi level, and states are counted down to −17 eV. A shell may have gaps between its marks, so its centre is a mean and needn't be a level. Weight in a distant band can pull a mark far out, and the centre too.", "Densities of states are of both spins, and are converged to about 5%, except beside narrow peaks and in dips. Those at the Fermi level are averaged over about 0.1 eV, so beside a steep edge they take in its tail.", "The rest of the states lies in shells that aren't named, such as most elements' outer s, or in no orbital, as between the atoms. Most metals' empty p shells aren't projected on, so their neighbours' counts and shares take in part of that weight.", "The d shell of Sc is wide enough to take in part of the neighbours' states, so its weight in the filled states and at the Fermi level can be too high.", "These states are calculated without spin–orbit coupling, which would split Te 5p."], "caution": "The crystal's structure or ground state is in some doubt; see the notes after the results.", "structure": {"cell": {"a": 7.108, "b": 12.303, "c": 7.024, "beta": 109.46}, "sites": [["Sc", "4i", 0.2011, 0, 0.78], ["Sc", "8j", 0.2072, 0.1375, 0.2113], ["B", "2a", 0, 0, 0], ["Te", "2d", 0, 0.5, 0.5], ["Te", "4g", 0, 0.3348, 0], ["Te", "4h", 0, 0.1766, 0.5]], "relaxed_in": "r²SCAN", "starting_structure": "a guess, made by putting other elements into another crystal's structure, and relaxing or resizing it with learned potentials"}, "values": {"filled_shells": {"Sc 3d": {"electrons_per_atom": 1.8, "centre_eV": -2.47, "lower_mark_eV": -6.7, "upper_mark_eV": -0.2}, "B 2p": {"electrons_per_atom": 2.9, "centre_eV": -1.77, "lower_mark_eV": -3.3, "upper_mark_eV": -1.5}, "Te 5s": {"electrons_per_atom": 1.7, "centre_eV": -12.23, "lower_mark_eV": -12.8, "upper_mark_eV": -11.3}, "Te 5p": {"electrons_per_atom": 4.7, "centre_eV": -3.85, "lower_mark_eV": -5.3, "upper_mark_eV": -2.3}}, "states_at_the_fermi_level_per_eV_per_atom": 0.23, "mean_states_per_eV_per_atom_in_ranges_from_the_fermi_level": {"−1.5 to 0 eV": 0.2, "−0.3 to 0 eV": 0.47, "0 to 0.3 eV": 0.25, "0 to 1.5 eV": 0.84}, "shares_at_the_fermi_level_percent": {"Sc 3d": 91, "Te 5p": 3, "the rest": 5}, "states_at_the_fermi_level_per_eV_per_atom_of_its_element": {"Sc 3d": 0.42, "B 2p": 0.014, "Te 5s": 0.001, "Te 5p": 0.019}}, "ground_state": {"method": "r²SCAN", "program": "our DFT code", "energy_above_hull_meV_per_atom": 0, "magnetic_order": "antiferromagnetic"}, "notes_on_the_results": {"notes": ["Within 1.5 eV of the Fermi level the density of states, per eV and atom and averaged over about 0.1 eV, is highest (1.80) at the upper end of that range. Unaveraged, it is under 0.002, as in a gap or a very light band, from about −1.22 to −0.87 eV.", "The remaining notes are on the crystal's structure and ground state.", "DFT often gives a metal weak moments that the real one lacks, so this one's may not be real."]}, "run_times": {"this_property": ["Our DFT code, r²SCAN single point with density of states (24 atoms, 80 k-points, 640-point k-mesh for the density of states, spin-polarised): 3.1 min on 16 vCPUs (AMD EPYC)."]}}